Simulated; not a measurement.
{"series": "Thermal ALD on θ-CuAl₂(001) with AlH3(N(CH3)3)", "what_changes": "the metal's precursor", "about": "These values are gathered from the members' own records, and the series may have further members that aren't given here. A pair of members is compared in the methods that have both. The methods disagree on it if two put it in opposite orders, each by more than any stated margin, and it's otherwise too close to tell if one is within that margin. Signs are counted likewise. A percentage is null where the mean size is within the margin. Agreement between methods doesn't show that they're right.", "quantities": [{"quantity": "the lowest temperature at which the film grows, limited or not, in K", "methods_and_checks": ["Our own mean-field simulations of thermal ALD on one face of the film, every 25 °C from 50 to 650 °C, with rate constants from plane-wave DFT: rev-vdW-DF2's structures and vibrations, and each functional's single points. Doses are 10 Pa of the precursor for 2 s and 100 Pa of each co-reactant for 10 s. optB88-vdW is close kin to rev-vdW-DF2, and RPBE has no dispersion, which can give a molecule a false barrier to landing. The model has only the film's own surface and buries free carbon only where a quantity says so, so it can miss the decomposition that ends a real window. It assumes that by-products never return, so that an uphill cycle can run, that a dose of Si or B limits itself, and that just one layer of a compound film can react in a cycle, and mixes freely. It also assumes that H and a co-reactant's own species don't crowd the precursor's, though in DFT's layers they do. Many windows rest on that, so a note gives rev-vdW-DF2's value with shared crowding where it differs. Each cycle has its own list of steps, whose choice can change a carbon-bearing precursor's growth hundreds of times, and decide whether there is any. A full layer can jam, since a step's products need their whole size in it, which can give a false lack of growth. Growth can be very sensitive to those sizes: making one residue 7% smaller cut one cycle's a hundredfold, and giving fragments that differ only in H their own sizes, in place of one, moved some onsets by over 200 K, in several functionals alike. Growth counts as the film's where it's near its composition, the precursor doesn't go on depositing with its residues, and no one foreign solid stays favoured, with over one atom a nm² of its foreign elements on the face, through all the doses (in unlimited growth, the precursor's) of the last cycle, or of most of the last ones where they swing. One usually is after some dose, so a real film may be impure. Growth doesn't count as self-limited where a longer dose of the precursor, or of a co-reactant with Al or Zn, was found to raise the deposit steeply, to several layers. All four functionals put every checked deposition from a halide, a carbonyl or RuO4 too far uphill, by about half of its enthalpy's mean size, so a lack of growth, or etching, may be false even where they agree. This model missed our pass mark against published processes (70% of each outcome right, and temperatures within 50 K, better than guessing their median and 75% in order). So did an earlier version, whose cases guided its changes. It ran at its own doses, on flat faces, and is fitted to no case, but wasn't built blind to any. Growth counted, self-limited or not, at any temperature that the paper tried, unless one foreign solid stayed favoured. The figures are rev-vdW-DF2's. Its new cases are too few for a pass. Of 6 processes that grew the metal, it grew it in 3, but all of those are just old cases with one more dose. In 6 that grew an oxide or a nitride, it grew no metal, but nothing else either. For 7 precursors, its temperatures of decomposition were a mean 219 K from the published ones (42% of the absolute temperature; +162 K with its sign), or 120 K (23%; +40 K) if their carbon can become graphite, against 85 K for guessing their median. Many of the published ones are only upper bounds, and one is disputed. On the old cases, which are no test of the changes, it grew the metal in 19 of the 24 that did (RPBE in 4, and rev-vdW-DF2 in 2 if every adsorbate crowds every other), and wrongly in 3 of the 11 that didn't. It was off by 78 K (16%; +58 K) in 18 lowest reported temperatures of growth, against 47 K for guessing, and by 267 K (50%; +255 K) in 8 of decomposition, or 126 K (24%; +37 K) with graphite, against 86 K. Temperatures outside 50 to 650 °C count as those ends, and without graphite 9 of the 15 precursors didn't decompose below 650 °C. Most of the processes that grew the metal burn the ligands of Ru, Rh or Ir, and none confirms the model's growth from a chloride, or of a silicide or an aluminide. The model also missed our pass mark on published processes for Co, Cu, Ni, Pt, W and four nitrides, with no silicide or aluminide among them. They were listed beforehand, but the model was then changed after runs on closely related cycles, and a few weren't calculated. In rev-vdW-DF2 it grew the metal in 13 of 15 that did (7 if every adsorbate crowds every other, and 4 in RPBE), though two of those were only a Cu precursor's own decomposition. The count stayed at 13 until more of nitrogen's steps were added, which made it 14, but that came after these results had been seen, so the gain is no test. It grew the metal in just 2 of 12 more that had been set aside as poorer tests. It grew a conducting nitride in 2 of 10 that did, and only from 450 °C. Of 28 that gave an oxide, another nitride or nothing, it wrongly grew the conductor in 11 (4 with that crowding), and nothing in 14. With O₂ or O₃ as the only co-reactant, all 12 processes of Co, Cu, Ni and W really gave oxides, but it gave the metal in 7. It was off by a mean 122 K (23% of the absolute temperature; +89 K with its sign) in 11 lowest reported temperatures of growth, most of all on the nitrides, against 79 K for guessing their median. In 11 temperatures of decomposition, many only bounds and none on Cu or Ni, it was off by 264 K (51%; +264 K), or 135 K (26%; +84 K) with graphite, against 66 K. Those figures count as 650 °C the 2 that didn't grow below that, and the 7 that didn't decompose (1 with graphite)."], "members": [{"member": "Cu(P(CH3)3)(acac)", "note": "None up to 923 K in rev-vdW-DF2, r²SCAN+rVV10, optB88-vdW and RPBE. As the precursor lands, a ligand already lets go of much of its hold on the metal, so its binding includes that, and its first barriers aren't those of the whole molecule. Whether a search finds such a form is partly chance, and can make similar precursors' binding differ by over 2 eV. The precursor's carbon has no sink in the model's main runs, so any that stays shuts the face, and limits the growth by assumption. A lack of deposition by the precursor alone, or a window's upper end, is therefore no sign that it's stable. In the other limit, if its carbon can also become graphite with no barrier, which may be too easy, the precursor alone still stops up to 650 °C in rev-vdW-DF2. Other residues, or fragments that don't reach bare C, can still shut the face, so that is no sign of stability either. Near or below the simulated amounts of O*, DFT's layers rebuild the face or react, so their saturation is unsure, and a real face may go on reacting."}, {"member": "Cu(P(CH3)3)Cp", "note": "None up to 923 K in rev-vdW-DF2, r²SCAN+rVV10, optB88-vdW and RPBE. As the precursor lands, a ligand already lets go of much of its hold on the metal, so its binding includes that, and its first barriers aren't those of the whole molecule. Whether a search finds such a form is partly chance, and can make similar precursors' binding differ by over 2 eV. The precursor's carbon has no sink in the model's main runs, so any that stays shuts the face, and limits the growth by assumption. A lack of deposition by the precursor alone, or a window's upper end, is therefore no sign that it's stable. In the other limit, if its carbon can also become graphite with no barrier, which may be too easy, the precursor alone first goes on depositing at 325 °C in rev-vdW-DF2. Only bare C atoms and chains become graphite, so any other fragments can jam the face, and delay that by over 100 K. In rev-vdW-DF2 at 50 to 400 °C a dose converts or removes nearly all of the main solid in the one layer within reach, so with a deeper reach it might go on. Near or below the simulated amounts of Cu*, DFT's layers rebuild the face or react, so their saturation is unsure, and a real face may go on reacting."}, {"member": "Cu(acac)2", "note": "None up to 923 K in rev-vdW-DF2, r²SCAN+rVV10, optB88-vdW and RPBE. As the precursor lands, a ligand already lets go of much of its hold on the metal, so its binding includes that, and its first barriers aren't those of the whole molecule. Whether a search finds such a form is partly chance, and can make similar precursors' binding differ by over 2 eV. The precursor's carbon has no sink in the model's main runs, so any that stays shuts the face, and limits the growth by assumption. A lack of deposition by the precursor alone, or a window's upper end, is therefore no sign that it's stable. In the other limit, if its carbon can also become graphite with no barrier, which may be too easy, the precursor alone still stops up to 650 °C in rev-vdW-DF2. Other residues, or fragments that don't reach bare C, can still shut the face, so that is no sign of stability either. Near or below the simulated amounts of O*, DFT's layers rebuild the face or react, so their saturation is unsure, and a real face may go on reacting."}, {"member": "Cu(dmap)2", "note": "None up to 923 K in rev-vdW-DF2, r²SCAN+rVV10, optB88-vdW and RPBE. As the precursor lands, a ligand already lets go of much of its hold on the metal, so its binding includes that, and its first barriers aren't those of the whole molecule. Whether a search finds such a form is partly chance, and can make similar precursors' binding differ by over 2 eV. The precursor's carbon has no sink in the model's main runs, so any that stays shuts the face, and limits the growth by assumption. A lack of deposition by the precursor alone, or a window's upper end, is therefore no sign that it's stable. In the other limit, if its carbon can also become graphite with no barrier, which may be too easy, the precursor alone still stops up to 650 °C in rev-vdW-DF2. Other residues, or fragments that don't reach bare C, can still shut the face, so that is no sign of stability either. No calculated solid limits how fast AlH3 can leave, so that volatility is assumed. At 175 °C in rev-vdW-DF2; 175 °C in optB88-vdW, where no growth is given, Cu starts to deposit within 200 more cycles, though perhaps not as the pure film. A functional was run so long at one temperature at most, so growth may start late at others too. Near or below the simulated amounts of dmap* and O*, DFT's layers rebuild the face or react, so their saturation is unsure, and a real face may go on reacting."}, {"member": "Cu(hfac)(cod)", "note": "None up to 923 K in rev-vdW-DF2, r²SCAN+rVV10, optB88-vdW and RPBE. As the precursor lands, a ligand already lets go of much of its hold on the metal, so its binding includes that, and its first barriers aren't those of the whole molecule. Whether a search finds such a form is partly chance, and can make similar precursors' binding differ by over 2 eV. The precursor's carbon has no sink in the model's main runs, so any that stays shuts the face, and limits the growth by assumption. A lack of deposition by the precursor alone, or a window's upper end, is therefore no sign that it's stable. In the other limit, if its carbon can also become graphite with no barrier, which may be too easy, the precursor alone still stops up to 650 °C in rev-vdW-DF2. Other residues, or fragments that don't reach bare C, can still shut the face, so that is no sign of stability either. No calculated solid limits how fast AlH3 can leave, so that volatility is assumed. Near or below the simulated amounts of F* and O*, DFT's layers rebuild the face or react, so their saturation is unsure, and a real face may go on reacting."}, {"member": "Cu(hfac)(vtms)", "note": "None up to 923 K in rev-vdW-DF2, r²SCAN+rVV10, optB88-vdW and RPBE. The precursor's carbon has no sink in the model's main runs, so any that stays shuts the face, and limits the growth by assumption. A lack of deposition by the precursor alone, or a window's upper end, is therefore no sign that it's stable. In the other limit, if its carbon can also become graphite with no barrier, which may be too easy, the precursor alone still stops up to 650 °C in rev-vdW-DF2. Other residues, or fragments that don't reach bare C, can still shut the face, so that is no sign of stability either. No calculated solid limits how fast AlH3 can leave, so that volatility is assumed. Near or below the simulated amounts of F* and O*, DFT's layers rebuild the face or react, so their saturation is unsure, and a real face may go on reacting."}, {"member": "Cu(hfac)2", "note": "None up to 923 K in rev-vdW-DF2, r²SCAN+rVV10, optB88-vdW and RPBE. As the precursor lands, a ligand already lets go of much of its hold on the metal, so its binding includes that, and its first barriers aren't those of the whole molecule. Whether a search finds such a form is partly chance, and can make similar precursors' binding differ by over 2 eV. The precursor's carbon has no sink in the model's main runs, so any that stays shuts the face, and limits the growth by assumption. A lack of deposition by the precursor alone, or a window's upper end, is therefore no sign that it's stable. In the other limit, if its carbon can also become graphite with no barrier, which may be too easy, the precursor alone still stops up to 650 °C in rev-vdW-DF2. Other residues, or fragments that don't reach bare C, can still shut the face, so that is no sign of stability either. Near or below the simulated amounts of F* and O*, DFT's layers rebuild the face or react, so their saturation is unsure, and a real face may go on reacting."}, {"member": "[Cu(Me-amd)]2", "note": "None up to 923 K in rev-vdW-DF2, r²SCAN+rVV10, optB88-vdW and RPBE. The cycles already deposit from 923 K in rev-vdW-DF2 (solid AlN) and 323 K in optB88-vdW (solid AlN), and only the favouring of that solid keeps this from counting. How much of it would form wasn't calculated. Any metal from the precursor by itself grows at this compound face's rates, though it would soon cover the face, so such growth may be false. As the precursor lands, a ligand already lets go of much of its hold on the metal, so its binding includes that, and its first barriers aren't those of the whole molecule. Whether a search finds such a form is partly chance, and can make similar precursors' binding differ by over 2 eV. The precursor's carbon has no sink in the model's main runs, so any that stays shuts the face, and limits the growth by assumption. A lack of deposition by the precursor alone, or a window's upper end, is therefore no sign that it's stable. In the other limit, if its carbon can also become graphite with no barrier, which may be too easy, the precursor alone first goes on depositing at 625 °C in rev-vdW-DF2. Only bare C atoms and chains become graphite, so any other fragments can jam the face, and delay that by over 100 K. At 50 °C in RPBE the cycles don't settle, but swing, and their mean is given. Such swings need the model's uniform layer, and may not be real. Near or below the simulated amounts of Cu*, CH* and N*, DFT's layers rebuild the face or react, so their saturation is unsure, and a real face may go on reacting."}, {"member": "[Cu(iPr-amd)]2", "note": "None up to 923 K in rev-vdW-DF2, r²SCAN+rVV10, optB88-vdW and RPBE. The cycles already deposit from 323 K in optB88-vdW (solid AlN), and only the favouring of that solid keeps this from counting. How much of it would form wasn't calculated. As the precursor lands, a ligand already lets go of much of its hold on the metal, so its binding includes that, and its first barriers aren't those of the whole molecule. Whether a search finds such a form is partly chance, and can make similar precursors' binding differ by over 2 eV. The precursor's carbon has no sink in the model's main runs, so any that stays shuts the face, and limits the growth by assumption. A lack of deposition by the precursor alone, or a window's upper end, is therefore no sign that it's stable. In the other limit, if its carbon can also become graphite with no barrier, which may be too easy, the precursor alone still stops up to 650 °C in rev-vdW-DF2. Other residues, or fragments that don't reach bare C, can still shut the face, so that is no sign of stability either. Near or below the simulated amounts of Cu* and N*, DFT's layers rebuild the face or react, so their saturation is unsure, and a real face may go on reacting."}, {"member": "[CuCl]3", "note": "None up to 923 K in rev-vdW-DF2 and RPBE. For this halide the functionals may err downhill. rev-vdW-DF2's enthalpy of 1/4 [CuCl]4(g) → Cu(s) + 1/2 Cl2(g) at 25 °C is 0.72 eV, 28% under ωB97M-V's 1.00 (which uses the metal's measured sublimation), and optB88-vdW's is near it. So their growth, above all by the precursor alone, may be false or begin too cold. Any metal from the precursor by itself grows at this compound face's rates, though it would soon cover the face, so such growth may be false. No calculated solid limits how fast AlHCl2 can leave, so that volatility is assumed. AlCl3 leaves as fast as its vapour pressure in the model allows at 50 °C in rev-vdW-DF2; 50 to 100 °C in r²SCAN+rVV10; 50 to 100 °C in optB88-vdW. That rate is an upper bound, and the pressure can be several powers of ten off, so any etching, onset or end of growth there is unsure. In rev-vdW-DF2 CuCl's dose is over 10,000 times its vapour pressure at 50 °C, so it would probably just condense there. The model doesn't let it, so any growth there may be false. In rev-vdW-DF2 at 50 to 400 °C a dose converts or removes nearly all of the main solid in the one layer within reach, so with a deeper reach it might go on. Near or below the simulated amounts of Cu* and Cl*, DFT's layers rebuild the face or react, so their saturation is unsure, and a real face may go on reacting.", "r²SCAN+rVV10": 348.0, "optB88-vdW": 648.0}, {"member": "[CuI]3", "note": "None up to 923 K in rev-vdW-DF2, optB88-vdW and RPBE. For this halide the functionals may err downhill. rev-vdW-DF2's enthalpy of 1/4 [CuI]4(g) → Cu(s) + 1/2 I2(g) at 25 °C is 0.16 eV, 62% under ωB97M-V's 0.42 (which uses the metal's measured sublimation), and optB88-vdW's is near it. So their growth, above all by the precursor alone, may be false or begin too cold. Any metal from the precursor by itself grows at this compound face's rates, though it would soon cover the face, so such growth may be false. AlI3 leaves as fast as its vapour pressure in the model allows at 50 °C in r²SCAN+rVV10; 50 to 100 °C in optB88-vdW. That rate is an upper bound, and the pressure can be several powers of ten off, so any etching, onset or end of growth there is unsure. In rev-vdW-DF2 CuI's dose is over 10,000 times its vapour pressure at 50 to 175 °C, so it would probably just condense there. The model doesn't let it, so any growth there may be false. In rev-vdW-DF2 at 50 to 300 °C a dose converts or removes nearly all of the main solid in the one layer within reach, so with a deeper reach it might go on. Near or below the simulated amounts of Cu* and I*, DFT's layers rebuild the face or react, so their saturation is unsure, and a real face may go on reacting.", "r²SCAN+rVV10": 748.0}]}, {"quantity": "the lowest temperature at which the precursor by itself goes on depositing its metal, or a carbide, nitride, oxide or phosphide of it, in K", "methods_and_checks": ["Our own mean-field simulations of thermal ALD on one face of the film, every 25 °C from 50 to 650 °C, with rate constants from plane-wave DFT: rev-vdW-DF2's structures and vibrations, and each functional's single points. Doses are 10 Pa of the precursor for 2 s and 100 Pa of each co-reactant for 10 s. optB88-vdW is close kin to rev-vdW-DF2, and RPBE has no dispersion, which can give a molecule a false barrier to landing. The model has only the film's own surface and buries free carbon only where a quantity says so, so it can miss the decomposition that ends a real window. It assumes that by-products never return, so that an uphill cycle can run, that a dose of Si or B limits itself, and that just one layer of a compound film can react in a cycle, and mixes freely. It also assumes that H and a co-reactant's own species don't crowd the precursor's, though in DFT's layers they do. Many windows rest on that, so a note gives rev-vdW-DF2's value with shared crowding where it differs. Each cycle has its own list of steps, whose choice can change a carbon-bearing precursor's growth hundreds of times, and decide whether there is any. A full layer can jam, since a step's products need their whole size in it, which can give a false lack of growth. Growth can be very sensitive to those sizes: making one residue 7% smaller cut one cycle's a hundredfold, and giving fragments that differ only in H their own sizes, in place of one, moved some onsets by over 200 K, in several functionals alike. Growth counts as the film's where it's near its composition, the precursor doesn't go on depositing with its residues, and no one foreign solid stays favoured, with over one atom a nm² of its foreign elements on the face, through all the doses (in unlimited growth, the precursor's) of the last cycle, or of most of the last ones where they swing. One usually is after some dose, so a real film may be impure. Growth doesn't count as self-limited where a longer dose of the precursor, or of a co-reactant with Al or Zn, was found to raise the deposit steeply, to several layers. All four functionals put every checked deposition from a halide, a carbonyl or RuO4 too far uphill, by about half of its enthalpy's mean size, so a lack of growth, or etching, may be false even where they agree. This model missed our pass mark against published processes (70% of each outcome right, and temperatures within 50 K, better than guessing their median and 75% in order). So did an earlier version, whose cases guided its changes. It ran at its own doses, on flat faces, and is fitted to no case, but wasn't built blind to any. Growth counted, self-limited or not, at any temperature that the paper tried, unless one foreign solid stayed favoured. The figures are rev-vdW-DF2's. Its new cases are too few for a pass. Of 6 processes that grew the metal, it grew it in 3, but all of those are just old cases with one more dose. In 6 that grew an oxide or a nitride, it grew no metal, but nothing else either. For 7 precursors, its temperatures of decomposition were a mean 219 K from the published ones (42% of the absolute temperature; +162 K with its sign), or 120 K (23%; +40 K) if their carbon can become graphite, against 85 K for guessing their median. Many of the published ones are only upper bounds, and one is disputed. On the old cases, which are no test of the changes, it grew the metal in 19 of the 24 that did (RPBE in 4, and rev-vdW-DF2 in 2 if every adsorbate crowds every other), and wrongly in 3 of the 11 that didn't. It was off by 78 K (16%; +58 K) in 18 lowest reported temperatures of growth, against 47 K for guessing, and by 267 K (50%; +255 K) in 8 of decomposition, or 126 K (24%; +37 K) with graphite, against 86 K. Temperatures outside 50 to 650 °C count as those ends, and without graphite 9 of the 15 precursors didn't decompose below 650 °C. Most of the processes that grew the metal burn the ligands of Ru, Rh or Ir, and none confirms the model's growth from a chloride, or of a silicide or an aluminide. The model also missed our pass mark on published processes for Co, Cu, Ni, Pt, W and four nitrides, with no silicide or aluminide among them. They were listed beforehand, but the model was then changed after runs on closely related cycles, and a few weren't calculated. In rev-vdW-DF2 it grew the metal in 13 of 15 that did (7 if every adsorbate crowds every other, and 4 in RPBE), though two of those were only a Cu precursor's own decomposition. The count stayed at 13 until more of nitrogen's steps were added, which made it 14, but that came after these results had been seen, so the gain is no test. It grew the metal in just 2 of 12 more that had been set aside as poorer tests. It grew a conducting nitride in 2 of 10 that did, and only from 450 °C. Of 28 that gave an oxide, another nitride or nothing, it wrongly grew the conductor in 11 (4 with that crowding), and nothing in 14. With O₂ or O₃ as the only co-reactant, all 12 processes of Co, Cu, Ni and W really gave oxides, but it gave the metal in 7. It was off by a mean 122 K (23% of the absolute temperature; +89 K with its sign) in 11 lowest reported temperatures of growth, most of all on the nitrides, against 79 K for guessing their median. In 11 temperatures of decomposition, many only bounds and none on Cu or Ni, it was off by 264 K (51%; +264 K), or 135 K (26%; +84 K) with graphite, against 66 K. Those figures count as 650 °C the 2 that didn't grow below that, and the 7 that didn't decompose (1 with graphite)."], "members": [{"member": "Cu(P(CH3)3)(acac)", "note": "No temperature can be given in rev-vdW-DF2, r²SCAN+rVV10, optB88-vdW and RPBE. As the precursor lands, a ligand already lets go of much of its hold on the metal, so its binding includes that, and its first barriers aren't those of the whole molecule. Whether a search finds such a form is partly chance, and can make similar precursors' binding differ by over 2 eV. The precursor's carbon has no sink in the model's main runs, so any that stays shuts the face, and limits the growth by assumption. A lack of deposition by the precursor alone, or a window's upper end, is therefore no sign that it's stable. In the other limit, if its carbon can also become graphite with no barrier, which may be too easy, the precursor alone still stops up to 650 °C in rev-vdW-DF2. Other residues, or fragments that don't reach bare C, can still shut the face, so that is no sign of stability either. Near or below the simulated amounts of O*, DFT's layers rebuild the face or react, so their saturation is unsure, and a real face may go on reacting."}, {"member": "Cu(P(CH3)3)Cp", "note": "No temperature can be given in rev-vdW-DF2, r²SCAN+rVV10, optB88-vdW and RPBE. As the precursor lands, a ligand already lets go of much of its hold on the metal, so its binding includes that, and its first barriers aren't those of the whole molecule. Whether a search finds such a form is partly chance, and can make similar precursors' binding differ by over 2 eV. The precursor's carbon has no sink in the model's main runs, so any that stays shuts the face, and limits the growth by assumption. A lack of deposition by the precursor alone, or a window's upper end, is therefore no sign that it's stable. In the other limit, if its carbon can also become graphite with no barrier, which may be too easy, the precursor alone first goes on depositing at 325 °C in rev-vdW-DF2. Only bare C atoms and chains become graphite, so any other fragments can jam the face, and delay that by over 100 K. Near or below the simulated amounts of Cu*, DFT's layers rebuild the face or react, so their saturation is unsure, and a real face may go on reacting."}, {"member": "Cu(acac)2", "note": "No temperature can be given in rev-vdW-DF2, r²SCAN+rVV10, optB88-vdW and RPBE. As the precursor lands, a ligand already lets go of much of its hold on the metal, so its binding includes that, and its first barriers aren't those of the whole molecule. Whether a search finds such a form is partly chance, and can make similar precursors' binding differ by over 2 eV. The precursor's carbon has no sink in the model's main runs, so any that stays shuts the face, and limits the growth by assumption. A lack of deposition by the precursor alone, or a window's upper end, is therefore no sign that it's stable. In the other limit, if its carbon can also become graphite with no barrier, which may be too easy, the precursor alone still stops up to 650 °C in rev-vdW-DF2. Other residues, or fragments that don't reach bare C, can still shut the face, so that is no sign of stability either. Near or below the simulated amounts of O*, DFT's layers rebuild the face or react, so their saturation is unsure, and a real face may go on reacting."}, {"member": "Cu(dmap)2", "note": "No temperature can be given in rev-vdW-DF2, r²SCAN+rVV10, optB88-vdW and RPBE. As the precursor lands, a ligand already lets go of much of its hold on the metal, so its binding includes that, and its first barriers aren't those of the whole molecule. Whether a search finds such a form is partly chance, and can make similar precursors' binding differ by over 2 eV. The precursor's carbon has no sink in the model's main runs, so any that stays shuts the face, and limits the growth by assumption. A lack of deposition by the precursor alone, or a window's upper end, is therefore no sign that it's stable. In the other limit, if its carbon can also become graphite with no barrier, which may be too easy, the precursor alone still stops up to 650 °C in rev-vdW-DF2. Other residues, or fragments that don't reach bare C, can still shut the face, so that is no sign of stability either. Near or below the simulated amounts of dmap* and O*, DFT's layers rebuild the face or react, so their saturation is unsure, and a real face may go on reacting."}, {"member": "Cu(hfac)(cod)", "note": "No temperature can be given in rev-vdW-DF2, r²SCAN+rVV10, optB88-vdW and RPBE. As the precursor lands, a ligand already lets go of much of its hold on the metal, so its binding includes that, and its first barriers aren't those of the whole molecule. Whether a search finds such a form is partly chance, and can make similar precursors' binding differ by over 2 eV. The precursor's carbon has no sink in the model's main runs, so any that stays shuts the face, and limits the growth by assumption. A lack of deposition by the precursor alone, or a window's upper end, is therefore no sign that it's stable. In the other limit, if its carbon can also become graphite with no barrier, which may be too easy, the precursor alone still stops up to 650 °C in rev-vdW-DF2. Other residues, or fragments that don't reach bare C, can still shut the face, so that is no sign of stability either. Near or below the simulated amounts of F* and O*, DFT's layers rebuild the face or react, so their saturation is unsure, and a real face may go on reacting."}, {"member": "Cu(hfac)(vtms)", "note": "No temperature can be given in rev-vdW-DF2, r²SCAN+rVV10, optB88-vdW and RPBE. The precursor's carbon has no sink in the model's main runs, so any that stays shuts the face, and limits the growth by assumption. A lack of deposition by the precursor alone, or a window's upper end, is therefore no sign that it's stable. In the other limit, if its carbon can also become graphite with no barrier, which may be too easy, the precursor alone still stops up to 650 °C in rev-vdW-DF2. Other residues, or fragments that don't reach bare C, can still shut the face, so that is no sign of stability either. Near or below the simulated amounts of F* and O*, DFT's layers rebuild the face or react, so their saturation is unsure, and a real face may go on reacting."}, {"member": "Cu(hfac)2", "note": "No temperature can be given in rev-vdW-DF2, r²SCAN+rVV10, optB88-vdW and RPBE. As the precursor lands, a ligand already lets go of much of its hold on the metal, so its binding includes that, and its first barriers aren't those of the whole molecule. Whether a search finds such a form is partly chance, and can make similar precursors' binding differ by over 2 eV. The precursor's carbon has no sink in the model's main runs, so any that stays shuts the face, and limits the growth by assumption. A lack of deposition by the precursor alone, or a window's upper end, is therefore no sign that it's stable. In the other limit, if its carbon can also become graphite with no barrier, which may be too easy, the precursor alone still stops up to 650 °C in rev-vdW-DF2. Other residues, or fragments that don't reach bare C, can still shut the face, so that is no sign of stability either. Near or below the simulated amounts of F* and O*, DFT's layers rebuild the face or react, so their saturation is unsure, and a real face may go on reacting."}, {"member": "[Cu(Me-amd)]2", "note": "No temperature can be given in RPBE. With shared crowding, none. Any metal from the precursor by itself grows at this compound face's rates, though it would soon cover the face, so such growth may be false. As the precursor lands, a ligand already lets go of much of its hold on the metal, so its binding includes that, and its first barriers aren't those of the whole molecule. Whether a search finds such a form is partly chance, and can make similar precursors' binding differ by over 2 eV. The precursor's carbon has no sink in the model's main runs, so any that stays shuts the face, and limits the growth by assumption. A lack of deposition by the precursor alone, or a window's upper end, is therefore no sign that it's stable. In the other limit, if its carbon can also become graphite with no barrier, which may be too easy, the precursor alone first goes on depositing at 625 °C in rev-vdW-DF2. Only bare C atoms and chains become graphite, so any other fragments can jam the face, and delay that by over 100 K. Near or below the simulated amounts of Cu*, CH* and N*, DFT's layers rebuild the face or react, so their saturation is unsure, and a real face may go on reacting.", "rev-vdW-DF2": 848.0, "r²SCAN+rVV10": 923.0, "optB88-vdW": 873.0}, {"member": "[Cu(iPr-amd)]2", "note": "No temperature can be given in rev-vdW-DF2, r²SCAN+rVV10, optB88-vdW and RPBE. As the precursor lands, a ligand already lets go of much of its hold on the metal, so its binding includes that, and its first barriers aren't those of the whole molecule. Whether a search finds such a form is partly chance, and can make similar precursors' binding differ by over 2 eV. The precursor's carbon has no sink in the model's main runs, so any that stays shuts the face, and limits the growth by assumption. A lack of deposition by the precursor alone, or a window's upper end, is therefore no sign that it's stable. In the other limit, if its carbon can also become graphite with no barrier, which may be too easy, the precursor alone still stops up to 650 °C in rev-vdW-DF2. Other residues, or fragments that don't reach bare C, can still shut the face, so that is no sign of stability either. Near or below the simulated amounts of Cu* and N*, DFT's layers rebuild the face or react, so their saturation is unsure, and a real face may go on reacting."}, {"member": "[CuCl]3", "note": "None up to 923 K in RPBE. For this halide the functionals may err downhill. rev-vdW-DF2's enthalpy of 1/4 [CuCl]4(g) → Cu(s) + 1/2 Cl2(g) at 25 °C is 0.72 eV, 28% under ωB97M-V's 1.00 (which uses the metal's measured sublimation), and optB88-vdW's is near it. So their growth, above all by the precursor alone, may be false or begin too cold. Any metal from the precursor by itself grows at this compound face's rates, though it would soon cover the face, so such growth may be false. In rev-vdW-DF2 CuCl's dose is over 10,000 times its vapour pressure at 50 °C, so it would probably just condense there. The model doesn't let it, so any growth there may be false. Near or below the simulated amounts of Cu* and Cl*, DFT's layers rebuild the face or react, so their saturation is unsure, and a real face may go on reacting.", "rev-vdW-DF2": 748.0, "r²SCAN+rVV10": 798.0, "optB88-vdW": 798.0}, {"member": "[CuI]3", "note": "For this halide the functionals may err downhill. rev-vdW-DF2's enthalpy of 1/4 [CuI]4(g) → Cu(s) + 1/2 I2(g) at 25 °C is 0.16 eV, 62% under ωB97M-V's 0.42 (which uses the metal's measured sublimation), and optB88-vdW's is near it. So their growth, above all by the precursor alone, may be false or begin too cold. Any metal from the precursor by itself grows at this compound face's rates, though it would soon cover the face, so such growth may be false. In rev-vdW-DF2 CuI's dose is over 10,000 times its vapour pressure at 50 to 175 °C, so it would probably just condense there. The model doesn't let it, so any growth there may be false. Near or below the simulated amounts of Cu* and I*, DFT's layers rebuild the face or react, so their saturation is unsure, and a real face may go on reacting.", "rev-vdW-DF2": 398.0, "r²SCAN+rVV10": 498.0, "optB88-vdW": 398.0, "RPBE": 498.0}], "agreement": {"margin": 25.0, "all methods but RPBE": {"on_each_member's_sign": {"agree": 3, "disagree": 0}, "on_each_pair's_order": {"agree": 3, "disagree": 0}}, "all methods": {"on_each_member's_sign": {"agree": 3, "disagree": 0}, "on_each_pair's_order": {"agree": 3, "disagree": 0}}, "r²SCAN+rVV10 against rev-vdW-DF2": {"on_each_member's_sign": {"agree": 3, "disagree": 0}, "on_each_pair's_order": {"agree": 3, "disagree": 0}, "mean_difference": 75.0, "mean_absolute_difference_as_percent_of_the_mean_size": 11.3, "mean_absolute_difference_in_changes_between_members_as_percent_of_their_mean_size": 11.1}, "optB88-vdW against rev-vdW-DF2": {"on_each_member's_sign": {"agree": 3, "disagree": 0}, "on_each_pair's_order": {"agree": 3, "disagree": 0}, "mean_difference": 25.0, "mean_absolute_difference_as_percent_of_the_mean_size": 3.8, "mean_absolute_difference_in_changes_between_members_as_percent_of_their_mean_size": 11.1}}}, {"quantity": "the lowest temperature at which one dose of the precursor by itself leaves a C atom a nm² in broken ligands, in K", "methods_and_checks": ["Our own mean-field simulations of thermal ALD on one face of the film, every 25 °C from 50 to 650 °C, with rate constants from plane-wave DFT: rev-vdW-DF2's structures and vibrations, and each functional's single points. Doses are 10 Pa of the precursor for 2 s and 100 Pa of each co-reactant for 10 s. optB88-vdW is close kin to rev-vdW-DF2, and RPBE has no dispersion, which can give a molecule a false barrier to landing. The model has only the film's own surface and buries free carbon only where a quantity says so, so it can miss the decomposition that ends a real window. It assumes that by-products never return, so that an uphill cycle can run, that a dose of Si or B limits itself, and that just one layer of a compound film can react in a cycle, and mixes freely. It also assumes that H and a co-reactant's own species don't crowd the precursor's, though in DFT's layers they do. Many windows rest on that, so a note gives rev-vdW-DF2's value with shared crowding where it differs. Each cycle has its own list of steps, whose choice can change a carbon-bearing precursor's growth hundreds of times, and decide whether there is any. A full layer can jam, since a step's products need their whole size in it, which can give a false lack of growth. Growth can be very sensitive to those sizes: making one residue 7% smaller cut one cycle's a hundredfold, and giving fragments that differ only in H their own sizes, in place of one, moved some onsets by over 200 K, in several functionals alike. Growth counts as the film's where it's near its composition, the precursor doesn't go on depositing with its residues, and no one foreign solid stays favoured, with over one atom a nm² of its foreign elements on the face, through all the doses (in unlimited growth, the precursor's) of the last cycle, or of most of the last ones where they swing. One usually is after some dose, so a real film may be impure. Growth doesn't count as self-limited where a longer dose of the precursor, or of a co-reactant with Al or Zn, was found to raise the deposit steeply, to several layers. All four functionals put every checked deposition from a halide, a carbonyl or RuO4 too far uphill, by about half of its enthalpy's mean size, so a lack of growth, or etching, may be false even where they agree. This model missed our pass mark against published processes (70% of each outcome right, and temperatures within 50 K, better than guessing their median and 75% in order). So did an earlier version, whose cases guided its changes. It ran at its own doses, on flat faces, and is fitted to no case, but wasn't built blind to any. Growth counted, self-limited or not, at any temperature that the paper tried, unless one foreign solid stayed favoured. The figures are rev-vdW-DF2's. Its new cases are too few for a pass. Of 6 processes that grew the metal, it grew it in 3, but all of those are just old cases with one more dose. In 6 that grew an oxide or a nitride, it grew no metal, but nothing else either. For 7 precursors, its temperatures of decomposition were a mean 219 K from the published ones (42% of the absolute temperature; +162 K with its sign), or 120 K (23%; +40 K) if their carbon can become graphite, against 85 K for guessing their median. Many of the published ones are only upper bounds, and one is disputed. On the old cases, which are no test of the changes, it grew the metal in 19 of the 24 that did (RPBE in 4, and rev-vdW-DF2 in 2 if every adsorbate crowds every other), and wrongly in 3 of the 11 that didn't. It was off by 78 K (16%; +58 K) in 18 lowest reported temperatures of growth, against 47 K for guessing, and by 267 K (50%; +255 K) in 8 of decomposition, or 126 K (24%; +37 K) with graphite, against 86 K. Temperatures outside 50 to 650 °C count as those ends, and without graphite 9 of the 15 precursors didn't decompose below 650 °C. Most of the processes that grew the metal burn the ligands of Ru, Rh or Ir, and none confirms the model's growth from a chloride, or of a silicide or an aluminide. The model also missed our pass mark on published processes for Co, Cu, Ni, Pt, W and four nitrides, with no silicide or aluminide among them. They were listed beforehand, but the model was then changed after runs on closely related cycles, and a few weren't calculated. In rev-vdW-DF2 it grew the metal in 13 of 15 that did (7 if every adsorbate crowds every other, and 4 in RPBE), though two of those were only a Cu precursor's own decomposition. The count stayed at 13 until more of nitrogen's steps were added, which made it 14, but that came after these results had been seen, so the gain is no test. It grew the metal in just 2 of 12 more that had been set aside as poorer tests. It grew a conducting nitride in 2 of 10 that did, and only from 450 °C. Of 28 that gave an oxide, another nitride or nothing, it wrongly grew the conductor in 11 (4 with that crowding), and nothing in 14. With O₂ or O₃ as the only co-reactant, all 12 processes of Co, Cu, Ni and W really gave oxides, but it gave the metal in 7. It was off by a mean 122 K (23% of the absolute temperature; +89 K with its sign) in 11 lowest reported temperatures of growth, most of all on the nitrides, against 79 K for guessing their median. In 11 temperatures of decomposition, many only bounds and none on Cu or Ni, it was off by 264 K (51%; +264 K), or 135 K (26%; +84 K) with graphite, against 66 K. Those figures count as 650 °C the 2 that didn't grow below that, and the 7 that didn't decompose (1 with graphite)."], "members": [{"member": "Cu(P(CH3)3)(acac)", "note": "Perhaps lower in rev-vdW-DF2, r²SCAN+rVV10, optB88-vdW and RPBE. As the precursor lands, a ligand already lets go of much of its hold on the metal, so its binding includes that, and its first barriers aren't those of the whole molecule. Whether a search finds such a form is partly chance, and can make similar precursors' binding differ by over 2 eV. The precursor's carbon has no sink in the model's main runs, so any that stays shuts the face, and limits the growth by assumption. A lack of deposition by the precursor alone, or a window's upper end, is therefore no sign that it's stable. In the other limit, if its carbon can also become graphite with no barrier, which may be too easy, the precursor alone still stops up to 650 °C in rev-vdW-DF2. Other residues, or fragments that don't reach bare C, can still shut the face, so that is no sign of stability either. Near or below the simulated amounts of O*, DFT's layers rebuild the face or react, so their saturation is unsure, and a real face may go on reacting.", "rev-vdW-DF2": 323.0, "r²SCAN+rVV10": 323.0, "optB88-vdW": 323.0, "RPBE": 323.0}, {"member": "Cu(P(CH3)3)Cp", "note": "As the precursor lands, a ligand already lets go of much of its hold on the metal, so its binding includes that, and its first barriers aren't those of the whole molecule. Whether a search finds such a form is partly chance, and can make similar precursors' binding differ by over 2 eV. The precursor's carbon has no sink in the model's main runs, so any that stays shuts the face, and limits the growth by assumption. A lack of deposition by the precursor alone, or a window's upper end, is therefore no sign that it's stable. In the other limit, if its carbon can also become graphite with no barrier, which may be too easy, the precursor alone first goes on depositing at 325 °C in rev-vdW-DF2. Only bare C atoms and chains become graphite, so any other fragments can jam the face, and delay that by over 100 K. Near or below the simulated amounts of Cu*, DFT's layers rebuild the face or react, so their saturation is unsure, and a real face may go on reacting.", "rev-vdW-DF2": 448.0, "r²SCAN+rVV10": 398.0, "optB88-vdW": 448.0, "RPBE": 523.0}, {"member": "Cu(acac)2", "note": "Perhaps lower in rev-vdW-DF2, r²SCAN+rVV10, optB88-vdW and RPBE. As the precursor lands, a ligand already lets go of much of its hold on the metal, so its binding includes that, and its first barriers aren't those of the whole molecule. Whether a search finds such a form is partly chance, and can make similar precursors' binding differ by over 2 eV. The precursor's carbon has no sink in the model's main runs, so any that stays shuts the face, and limits the growth by assumption. A lack of deposition by the precursor alone, or a window's upper end, is therefore no sign that it's stable. In the other limit, if its carbon can also become graphite with no barrier, which may be too easy, the precursor alone still stops up to 650 °C in rev-vdW-DF2. Other residues, or fragments that don't reach bare C, can still shut the face, so that is no sign of stability either. Near or below the simulated amounts of O*, DFT's layers rebuild the face or react, so their saturation is unsure, and a real face may go on reacting.", "rev-vdW-DF2": 323.0, "r²SCAN+rVV10": 323.0, "optB88-vdW": 323.0, "RPBE": 323.0}, {"member": "Cu(dmap)2", "note": "Perhaps lower in RPBE. With shared crowding, 398 K. As the precursor lands, a ligand already lets go of much of its hold on the metal, so its binding includes that, and its first barriers aren't those of the whole molecule. Whether a search finds such a form is partly chance, and can make similar precursors' binding differ by over 2 eV. The precursor's carbon has no sink in the model's main runs, so any that stays shuts the face, and limits the growth by assumption. A lack of deposition by the precursor alone, or a window's upper end, is therefore no sign that it's stable. In the other limit, if its carbon can also become graphite with no barrier, which may be too easy, the precursor alone still stops up to 650 °C in rev-vdW-DF2. Other residues, or fragments that don't reach bare C, can still shut the face, so that is no sign of stability either. Near or below the simulated amounts of dmap* and O*, DFT's layers rebuild the face or react, so their saturation is unsure, and a real face may go on reacting.", "rev-vdW-DF2": 423.0, "r²SCAN+rVV10": 423.0, "optB88-vdW": 448.0, "RPBE": 323.0}, {"member": "Cu(hfac)(cod)", "note": "Perhaps lower in rev-vdW-DF2, r²SCAN+rVV10, optB88-vdW and RPBE. As the precursor lands, a ligand already lets go of much of its hold on the metal, so its binding includes that, and its first barriers aren't those of the whole molecule. Whether a search finds such a form is partly chance, and can make similar precursors' binding differ by over 2 eV. The precursor's carbon has no sink in the model's main runs, so any that stays shuts the face, and limits the growth by assumption. A lack of deposition by the precursor alone, or a window's upper end, is therefore no sign that it's stable. In the other limit, if its carbon can also become graphite with no barrier, which may be too easy, the precursor alone still stops up to 650 °C in rev-vdW-DF2. Other residues, or fragments that don't reach bare C, can still shut the face, so that is no sign of stability either. Near or below the simulated amounts of F* and O*, DFT's layers rebuild the face or react, so their saturation is unsure, and a real face may go on reacting.", "rev-vdW-DF2": 323.0, "r²SCAN+rVV10": 323.0, "optB88-vdW": 323.0, "RPBE": 323.0}, {"member": "Cu(hfac)(vtms)", "note": "Perhaps lower in rev-vdW-DF2, r²SCAN+rVV10, optB88-vdW and RPBE. The precursor's carbon has no sink in the model's main runs, so any that stays shuts the face, and limits the growth by assumption. A lack of deposition by the precursor alone, or a window's upper end, is therefore no sign that it's stable. In the other limit, if its carbon can also become graphite with no barrier, which may be too easy, the precursor alone still stops up to 650 °C in rev-vdW-DF2. Other residues, or fragments that don't reach bare C, can still shut the face, so that is no sign of stability either. Near or below the simulated amounts of F* and O*, DFT's layers rebuild the face or react, so their saturation is unsure, and a real face may go on reacting.", "rev-vdW-DF2": 323.0, "r²SCAN+rVV10": 323.0, "optB88-vdW": 323.0, "RPBE": 323.0}, {"member": "Cu(hfac)2", "note": "Perhaps lower in rev-vdW-DF2, r²SCAN+rVV10, optB88-vdW and RPBE. As the precursor lands, a ligand already lets go of much of its hold on the metal, so its binding includes that, and its first barriers aren't those of the whole molecule. Whether a search finds such a form is partly chance, and can make similar precursors' binding differ by over 2 eV. The precursor's carbon has no sink in the model's main runs, so any that stays shuts the face, and limits the growth by assumption. A lack of deposition by the precursor alone, or a window's upper end, is therefore no sign that it's stable. In the other limit, if its carbon can also become graphite with no barrier, which may be too easy, the precursor alone still stops up to 650 °C in rev-vdW-DF2. Other residues, or fragments that don't reach bare C, can still shut the face, so that is no sign of stability either. Near or below the simulated amounts of F* and O*, DFT's layers rebuild the face or react, so their saturation is unsure, and a real face may go on reacting.", "rev-vdW-DF2": 323.0, "r²SCAN+rVV10": 323.0, "optB88-vdW": 323.0, "RPBE": 323.0}, {"member": "[Cu(Me-amd)]2", "note": "Perhaps lower in rev-vdW-DF2, r²SCAN+rVV10, optB88-vdW and RPBE. Any metal from the precursor by itself grows at this compound face's rates, though it would soon cover the face, so such growth may be false. As the precursor lands, a ligand already lets go of much of its hold on the metal, so its binding includes that, and its first barriers aren't those of the whole molecule. Whether a search finds such a form is partly chance, and can make similar precursors' binding differ by over 2 eV. The precursor's carbon has no sink in the model's main runs, so any that stays shuts the face, and limits the growth by assumption. A lack of deposition by the precursor alone, or a window's upper end, is therefore no sign that it's stable. In the other limit, if its carbon can also become graphite with no barrier, which may be too easy, the precursor alone first goes on depositing at 625 °C in rev-vdW-DF2. Only bare C atoms and chains become graphite, so any other fragments can jam the face, and delay that by over 100 K. Near or below the simulated amounts of Cu*, CH* and N*, DFT's layers rebuild the face or react, so their saturation is unsure, and a real face may go on reacting.", "rev-vdW-DF2": 323.0, "r²SCAN+rVV10": 323.0, "optB88-vdW": 323.0, "RPBE": 323.0}, {"member": "[Cu(iPr-amd)]2", "note": "Perhaps lower in rev-vdW-DF2, r²SCAN+rVV10, optB88-vdW and RPBE. As the precursor lands, a ligand already lets go of much of its hold on the metal, so its binding includes that, and its first barriers aren't those of the whole molecule. Whether a search finds such a form is partly chance, and can make similar precursors' binding differ by over 2 eV. The precursor's carbon has no sink in the model's main runs, so any that stays shuts the face, and limits the growth by assumption. A lack of deposition by the precursor alone, or a window's upper end, is therefore no sign that it's stable. In the other limit, if its carbon can also become graphite with no barrier, which may be too easy, the precursor alone still stops up to 650 °C in rev-vdW-DF2. Other residues, or fragments that don't reach bare C, can still shut the face, so that is no sign of stability either. Near or below the simulated amounts of Cu* and N*, DFT's layers rebuild the face or react, so their saturation is unsure, and a real face may go on reacting.", "rev-vdW-DF2": 323.0, "r²SCAN+rVV10": 323.0, "optB88-vdW": 323.0, "RPBE": 323.0}], "agreement": {"margin": 25.0, "all methods but RPBE": {"on_each_member's_sign": {"agree": 9, "disagree": 0}, "on_each_pair's_order": {"agree": 14, "disagree": 0, "too_close_to_tell": 22}}, "all methods": {"on_each_member's_sign": {"agree": 9, "disagree": 0}, "on_each_pair's_order": {"agree": 7, "disagree": 0, "too_close_to_tell": 29}}, "r²SCAN+rVV10 against rev-vdW-DF2": {"on_each_member's_sign": {"agree": 9, "disagree": 0}, "on_each_pair's_order": {"agree": 14, "disagree": 0, "too_close_to_tell": 22}, "mean_difference": -5.56, "mean_absolute_difference_as_percent_of_the_mean_size": 1.6, "mean_absolute_difference_in_changes_between_members_as_percent_of_their_mean_size": 25.0}, "optB88-vdW against rev-vdW-DF2": {"on_each_member's_sign": {"agree": 9, "disagree": 0}, "on_each_pair's_order": {"agree": 14, "disagree": 0, "too_close_to_tell": 22}, "mean_difference": 2.78, "mean_absolute_difference_as_percent_of_the_mean_size": 0.8, "mean_absolute_difference_in_changes_between_members_as_percent_of_their_mean_size": 12.5}, "RPBE against rev-vdW-DF2": {"on_each_member's_sign": {"agree": 9, "disagree": 0}, "on_each_pair's_order": {"agree": 7, "disagree": 0, "too_close_to_tell": 29}, "mean_difference": -2.78, "mean_absolute_difference_as_percent_of_the_mean_size": 5.6, "mean_absolute_difference_in_changes_between_members_as_percent_of_their_mean_size": 87.5}}}, {"quantity": "the lowest temperature at which the precursor by itself goes on depositing if its carbon can also become graphite with no barrier, in K", "methods_and_checks": ["Our own mean-field simulations of thermal ALD on one face of the film, every 25 °C from 50 to 650 °C, with rate constants from plane-wave DFT: rev-vdW-DF2's structures and vibrations, and each functional's single points. Doses are 10 Pa of the precursor for 2 s and 100 Pa of each co-reactant for 10 s. optB88-vdW is close kin to rev-vdW-DF2, and RPBE has no dispersion, which can give a molecule a false barrier to landing. The model has only the film's own surface and buries free carbon only where a quantity says so, so it can miss the decomposition that ends a real window. It assumes that by-products never return, so that an uphill cycle can run, that a dose of Si or B limits itself, and that just one layer of a compound film can react in a cycle, and mixes freely. It also assumes that H and a co-reactant's own species don't crowd the precursor's, though in DFT's layers they do. Many windows rest on that, so a note gives rev-vdW-DF2's value with shared crowding where it differs. Each cycle has its own list of steps, whose choice can change a carbon-bearing precursor's growth hundreds of times, and decide whether there is any. A full layer can jam, since a step's products need their whole size in it, which can give a false lack of growth. Growth can be very sensitive to those sizes: making one residue 7% smaller cut one cycle's a hundredfold, and giving fragments that differ only in H their own sizes, in place of one, moved some onsets by over 200 K, in several functionals alike. Growth counts as the film's where it's near its composition, the precursor doesn't go on depositing with its residues, and no one foreign solid stays favoured, with over one atom a nm² of its foreign elements on the face, through all the doses (in unlimited growth, the precursor's) of the last cycle, or of most of the last ones where they swing. One usually is after some dose, so a real film may be impure. Growth doesn't count as self-limited where a longer dose of the precursor, or of a co-reactant with Al or Zn, was found to raise the deposit steeply, to several layers. All four functionals put every checked deposition from a halide, a carbonyl or RuO4 too far uphill, by about half of its enthalpy's mean size, so a lack of growth, or etching, may be false even where they agree. This model missed our pass mark against published processes (70% of each outcome right, and temperatures within 50 K, better than guessing their median and 75% in order). So did an earlier version, whose cases guided its changes. It ran at its own doses, on flat faces, and is fitted to no case, but wasn't built blind to any. Growth counted, self-limited or not, at any temperature that the paper tried, unless one foreign solid stayed favoured. The figures are rev-vdW-DF2's. Its new cases are too few for a pass. Of 6 processes that grew the metal, it grew it in 3, but all of those are just old cases with one more dose. In 6 that grew an oxide or a nitride, it grew no metal, but nothing else either. For 7 precursors, its temperatures of decomposition were a mean 219 K from the published ones (42% of the absolute temperature; +162 K with its sign), or 120 K (23%; +40 K) if their carbon can become graphite, against 85 K for guessing their median. Many of the published ones are only upper bounds, and one is disputed. On the old cases, which are no test of the changes, it grew the metal in 19 of the 24 that did (RPBE in 4, and rev-vdW-DF2 in 2 if every adsorbate crowds every other), and wrongly in 3 of the 11 that didn't. It was off by 78 K (16%; +58 K) in 18 lowest reported temperatures of growth, against 47 K for guessing, and by 267 K (50%; +255 K) in 8 of decomposition, or 126 K (24%; +37 K) with graphite, against 86 K. Temperatures outside 50 to 650 °C count as those ends, and without graphite 9 of the 15 precursors didn't decompose below 650 °C. Most of the processes that grew the metal burn the ligands of Ru, Rh or Ir, and none confirms the model's growth from a chloride, or of a silicide or an aluminide. The model also missed our pass mark on published processes for Co, Cu, Ni, Pt, W and four nitrides, with no silicide or aluminide among them. They were listed beforehand, but the model was then changed after runs on closely related cycles, and a few weren't calculated. In rev-vdW-DF2 it grew the metal in 13 of 15 that did (7 if every adsorbate crowds every other, and 4 in RPBE), though two of those were only a Cu precursor's own decomposition. The count stayed at 13 until more of nitrogen's steps were added, which made it 14, but that came after these results had been seen, so the gain is no test. It grew the metal in just 2 of 12 more that had been set aside as poorer tests. It grew a conducting nitride in 2 of 10 that did, and only from 450 °C. Of 28 that gave an oxide, another nitride or nothing, it wrongly grew the conductor in 11 (4 with that crowding), and nothing in 14. With O₂ or O₃ as the only co-reactant, all 12 processes of Co, Cu, Ni and W really gave oxides, but it gave the metal in 7. It was off by a mean 122 K (23% of the absolute temperature; +89 K with its sign) in 11 lowest reported temperatures of growth, most of all on the nitrides, against 79 K for guessing their median. In 11 temperatures of decomposition, many only bounds and none on Cu or Ni, it was off by 264 K (51%; +264 K), or 135 K (26%; +84 K) with graphite, against 66 K. Those figures count as 650 °C the 2 that didn't grow below that, and the 7 that didn't decompose (1 with graphite)."], "members": [{"member": "Cu(P(CH3)3)(acac)", "note": "No temperature can be given in rev-vdW-DF2, r²SCAN+rVV10, optB88-vdW and RPBE. As the precursor lands, a ligand already lets go of much of its hold on the metal, so its binding includes that, and its first barriers aren't those of the whole molecule. Whether a search finds such a form is partly chance, and can make similar precursors' binding differ by over 2 eV. The precursor's carbon has no sink in the model's main runs, so any that stays shuts the face, and limits the growth by assumption. A lack of deposition by the precursor alone, or a window's upper end, is therefore no sign that it's stable. In the other limit, if its carbon can also become graphite with no barrier, which may be too easy, the precursor alone still stops up to 650 °C in rev-vdW-DF2. Other residues, or fragments that don't reach bare C, can still shut the face, so that is no sign of stability either. Near or below the simulated amounts of O*, DFT's layers rebuild the face or react, so their saturation is unsure, and a real face may go on reacting."}, {"member": "Cu(P(CH3)3)Cp", "note": "With shared crowding, 573 K. As the precursor lands, a ligand already lets go of much of its hold on the metal, so its binding includes that, and its first barriers aren't those of the whole molecule. Whether a search finds such a form is partly chance, and can make similar precursors' binding differ by over 2 eV. The precursor's carbon has no sink in the model's main runs, so any that stays shuts the face, and limits the growth by assumption. A lack of deposition by the precursor alone, or a window's upper end, is therefore no sign that it's stable. In the other limit, if its carbon can also become graphite with no barrier, which may be too easy, the precursor alone first goes on depositing at 325 °C in rev-vdW-DF2. Only bare C atoms and chains become graphite, so any other fragments can jam the face, and delay that by over 100 K. Near or below the simulated amounts of Cu*, DFT's layers rebuild the face or react, so their saturation is unsure, and a real face may go on reacting.", "rev-vdW-DF2": 598.0, "r²SCAN+rVV10": 623.0, "optB88-vdW": 598.0, "RPBE": 673.0}, {"member": "Cu(acac)2", "note": "No temperature can be given in rev-vdW-DF2, r²SCAN+rVV10, optB88-vdW and RPBE. As the precursor lands, a ligand already lets go of much of its hold on the metal, so its binding includes that, and its first barriers aren't those of the whole molecule. Whether a search finds such a form is partly chance, and can make similar precursors' binding differ by over 2 eV. The precursor's carbon has no sink in the model's main runs, so any that stays shuts the face, and limits the growth by assumption. A lack of deposition by the precursor alone, or a window's upper end, is therefore no sign that it's stable. In the other limit, if its carbon can also become graphite with no barrier, which may be too easy, the precursor alone still stops up to 650 °C in rev-vdW-DF2. Other residues, or fragments that don't reach bare C, can still shut the face, so that is no sign of stability either. Near or below the simulated amounts of O*, DFT's layers rebuild the face or react, so their saturation is unsure, and a real face may go on reacting."}, {"member": "Cu(dmap)2", "note": "No temperature can be given in rev-vdW-DF2, r²SCAN+rVV10, optB88-vdW and RPBE. As the precursor lands, a ligand already lets go of much of its hold on the metal, so its binding includes that, and its first barriers aren't those of the whole molecule. Whether a search finds such a form is partly chance, and can make similar precursors' binding differ by over 2 eV. The precursor's carbon has no sink in the model's main runs, so any that stays shuts the face, and limits the growth by assumption. A lack of deposition by the precursor alone, or a window's upper end, is therefore no sign that it's stable. In the other limit, if its carbon can also become graphite with no barrier, which may be too easy, the precursor alone still stops up to 650 °C in rev-vdW-DF2. Other residues, or fragments that don't reach bare C, can still shut the face, so that is no sign of stability either. Near or below the simulated amounts of dmap* and O*, DFT's layers rebuild the face or react, so their saturation is unsure, and a real face may go on reacting."}, {"member": "Cu(hfac)(cod)", "note": "No temperature can be given in rev-vdW-DF2, r²SCAN+rVV10, optB88-vdW and RPBE. As the precursor lands, a ligand already lets go of much of its hold on the metal, so its binding includes that, and its first barriers aren't those of the whole molecule. Whether a search finds such a form is partly chance, and can make similar precursors' binding differ by over 2 eV. The precursor's carbon has no sink in the model's main runs, so any that stays shuts the face, and limits the growth by assumption. A lack of deposition by the precursor alone, or a window's upper end, is therefore no sign that it's stable. In the other limit, if its carbon can also become graphite with no barrier, which may be too easy, the precursor alone still stops up to 650 °C in rev-vdW-DF2. Other residues, or fragments that don't reach bare C, can still shut the face, so that is no sign of stability either. Near or below the simulated amounts of F* and O*, DFT's layers rebuild the face or react, so their saturation is unsure, and a real face may go on reacting."}, {"member": "Cu(hfac)(vtms)", "note": "No temperature can be given in rev-vdW-DF2, r²SCAN+rVV10, optB88-vdW and RPBE. The precursor's carbon has no sink in the model's main runs, so any that stays shuts the face, and limits the growth by assumption. A lack of deposition by the precursor alone, or a window's upper end, is therefore no sign that it's stable. In the other limit, if its carbon can also become graphite with no barrier, which may be too easy, the precursor alone still stops up to 650 °C in rev-vdW-DF2. Other residues, or fragments that don't reach bare C, can still shut the face, so that is no sign of stability either. Near or below the simulated amounts of F* and O*, DFT's layers rebuild the face or react, so their saturation is unsure, and a real face may go on reacting."}, {"member": "Cu(hfac)2", "note": "No temperature can be given in rev-vdW-DF2, r²SCAN+rVV10, optB88-vdW and RPBE. As the precursor lands, a ligand already lets go of much of its hold on the metal, so its binding includes that, and its first barriers aren't those of the whole molecule. Whether a search finds such a form is partly chance, and can make similar precursors' binding differ by over 2 eV. The precursor's carbon has no sink in the model's main runs, so any that stays shuts the face, and limits the growth by assumption. A lack of deposition by the precursor alone, or a window's upper end, is therefore no sign that it's stable. In the other limit, if its carbon can also become graphite with no barrier, which may be too easy, the precursor alone still stops up to 650 °C in rev-vdW-DF2. Other residues, or fragments that don't reach bare C, can still shut the face, so that is no sign of stability either. Near or below the simulated amounts of F* and O*, DFT's layers rebuild the face or react, so their saturation is unsure, and a real face may go on reacting."}, {"member": "[Cu(Me-amd)]2", "note": "No temperature can be given in r²SCAN+rVV10, optB88-vdW and RPBE. With shared crowding, none. Any metal from the precursor by itself grows at this compound face's rates, though it would soon cover the face, so such growth may be false. As the precursor lands, a ligand already lets go of much of its hold on the metal, so its binding includes that, and its first barriers aren't those of the whole molecule. Whether a search finds such a form is partly chance, and can make similar precursors' binding differ by over 2 eV. The precursor's carbon has no sink in the model's main runs, so any that stays shuts the face, and limits the growth by assumption. A lack of deposition by the precursor alone, or a window's upper end, is therefore no sign that it's stable. In the other limit, if its carbon can also become graphite with no barrier, which may be too easy, the precursor alone first goes on depositing at 625 °C in rev-vdW-DF2. Only bare C atoms and chains become graphite, so any other fragments can jam the face, and delay that by over 100 K. Near or below the simulated amounts of Cu*, CH* and N*, DFT's layers rebuild the face or react, so their saturation is unsure, and a real face may go on reacting.", "rev-vdW-DF2": 898.0}, {"member": "[Cu(iPr-amd)]2", "note": "No temperature can be given in rev-vdW-DF2, r²SCAN+rVV10, optB88-vdW and RPBE. As the precursor lands, a ligand already lets go of much of its hold on the metal, so its binding includes that, and its first barriers aren't those of the whole molecule. Whether a search finds such a form is partly chance, and can make similar precursors' binding differ by over 2 eV. The precursor's carbon has no sink in the model's main runs, so any that stays shuts the face, and limits the growth by assumption. A lack of deposition by the precursor alone, or a window's upper end, is therefore no sign that it's stable. In the other limit, if its carbon can also become graphite with no barrier, which may be too easy, the precursor alone still stops up to 650 °C in rev-vdW-DF2. Other residues, or fragments that don't reach bare C, can still shut the face, so that is no sign of stability either. Near or below the simulated amounts of Cu* and N*, DFT's layers rebuild the face or react, so their saturation is unsure, and a real face may go on reacting."}]}, {"quantity": "the width of the film's window of self-limited growth up to 400 °C, in K (25 for each temperature in it)", "methods_and_checks": ["Our own mean-field simulations of thermal ALD on one face of the film, every 25 °C from 50 to 650 °C, with rate constants from plane-wave DFT: rev-vdW-DF2's structures and vibrations, and each functional's single points. Doses are 10 Pa of the precursor for 2 s and 100 Pa of each co-reactant for 10 s. optB88-vdW is close kin to rev-vdW-DF2, and RPBE has no dispersion, which can give a molecule a false barrier to landing. The model has only the film's own surface and buries free carbon only where a quantity says so, so it can miss the decomposition that ends a real window. It assumes that by-products never return, so that an uphill cycle can run, that a dose of Si or B limits itself, and that just one layer of a compound film can react in a cycle, and mixes freely. It also assumes that H and a co-reactant's own species don't crowd the precursor's, though in DFT's layers they do. Many windows rest on that, so a note gives rev-vdW-DF2's value with shared crowding where it differs. Each cycle has its own list of steps, whose choice can change a carbon-bearing precursor's growth hundreds of times, and decide whether there is any. A full layer can jam, since a step's products need their whole size in it, which can give a false lack of growth. Growth can be very sensitive to those sizes: making one residue 7% smaller cut one cycle's a hundredfold, and giving fragments that differ only in H their own sizes, in place of one, moved some onsets by over 200 K, in several functionals alike. Growth counts as the film's where it's near its composition, the precursor doesn't go on depositing with its residues, and no one foreign solid stays favoured, with over one atom a nm² of its foreign elements on the face, through all the doses (in unlimited growth, the precursor's) of the last cycle, or of most of the last ones where they swing. One usually is after some dose, so a real film may be impure. Growth doesn't count as self-limited where a longer dose of the precursor, or of a co-reactant with Al or Zn, was found to raise the deposit steeply, to several layers. All four functionals put every checked deposition from a halide, a carbonyl or RuO4 too far uphill, by about half of its enthalpy's mean size, so a lack of growth, or etching, may be false even where they agree. This model missed our pass mark against published processes (70% of each outcome right, and temperatures within 50 K, better than guessing their median and 75% in order). So did an earlier version, whose cases guided its changes. It ran at its own doses, on flat faces, and is fitted to no case, but wasn't built blind to any. Growth counted, self-limited or not, at any temperature that the paper tried, unless one foreign solid stayed favoured. The figures are rev-vdW-DF2's. Its new cases are too few for a pass. Of 6 processes that grew the metal, it grew it in 3, but all of those are just old cases with one more dose. In 6 that grew an oxide or a nitride, it grew no metal, but nothing else either. For 7 precursors, its temperatures of decomposition were a mean 219 K from the published ones (42% of the absolute temperature; +162 K with its sign), or 120 K (23%; +40 K) if their carbon can become graphite, against 85 K for guessing their median. Many of the published ones are only upper bounds, and one is disputed. On the old cases, which are no test of the changes, it grew the metal in 19 of the 24 that did (RPBE in 4, and rev-vdW-DF2 in 2 if every adsorbate crowds every other), and wrongly in 3 of the 11 that didn't. It was off by 78 K (16%; +58 K) in 18 lowest reported temperatures of growth, against 47 K for guessing, and by 267 K (50%; +255 K) in 8 of decomposition, or 126 K (24%; +37 K) with graphite, against 86 K. Temperatures outside 50 to 650 °C count as those ends, and without graphite 9 of the 15 precursors didn't decompose below 650 °C. Most of the processes that grew the metal burn the ligands of Ru, Rh or Ir, and none confirms the model's growth from a chloride, or of a silicide or an aluminide. The model also missed our pass mark on published processes for Co, Cu, Ni, Pt, W and four nitrides, with no silicide or aluminide among them. They were listed beforehand, but the model was then changed after runs on closely related cycles, and a few weren't calculated. In rev-vdW-DF2 it grew the metal in 13 of 15 that did (7 if every adsorbate crowds every other, and 4 in RPBE), though two of those were only a Cu precursor's own decomposition. The count stayed at 13 until more of nitrogen's steps were added, which made it 14, but that came after these results had been seen, so the gain is no test. It grew the metal in just 2 of 12 more that had been set aside as poorer tests. It grew a conducting nitride in 2 of 10 that did, and only from 450 °C. Of 28 that gave an oxide, another nitride or nothing, it wrongly grew the conductor in 11 (4 with that crowding), and nothing in 14. With O₂ or O₃ as the only co-reactant, all 12 processes of Co, Cu, Ni and W really gave oxides, but it gave the metal in 7. It was off by a mean 122 K (23% of the absolute temperature; +89 K with its sign) in 11 lowest reported temperatures of growth, most of all on the nitrides, against 79 K for guessing their median. In 11 temperatures of decomposition, many only bounds and none on Cu or Ni, it was off by 264 K (51%; +264 K), or 135 K (26%; +84 K) with graphite, against 66 K. Those figures count as 650 °C the 2 that didn't grow below that, and the 7 that didn't decompose (1 with graphite)."], "members": [{"member": "Cu(P(CH3)3)(acac)", "note": "As the precursor lands, a ligand already lets go of much of its hold on the metal, so its binding includes that, and its first barriers aren't those of the whole molecule. Whether a search finds such a form is partly chance, and can make similar precursors' binding differ by over 2 eV. The precursor's carbon has no sink in the model's main runs, so any that stays shuts the face, and limits the growth by assumption. A lack of deposition by the precursor alone, or a window's upper end, is therefore no sign that it's stable. In the other limit, if its carbon can also become graphite with no barrier, which may be too easy, the precursor alone still stops up to 650 °C in rev-vdW-DF2. Other residues, or fragments that don't reach bare C, can still shut the face, so that is no sign of stability either. Near or below the simulated amounts of O*, DFT's layers rebuild the face or react, so their saturation is unsure, and a real face may go on reacting.", "rev-vdW-DF2": 0.0, "r²SCAN+rVV10": 0.0, "optB88-vdW": 0.0, "RPBE": 0.0}, {"member": "Cu(P(CH3)3)Cp", "note": "As the precursor lands, a ligand already lets go of much of its hold on the metal, so its binding includes that, and its first barriers aren't those of the whole molecule. Whether a search finds such a form is partly chance, and can make similar precursors' binding differ by over 2 eV. The precursor's carbon has no sink in the model's main runs, so any that stays shuts the face, and limits the growth by assumption. A lack of deposition by the precursor alone, or a window's upper end, is therefore no sign that it's stable. In the other limit, if its carbon can also become graphite with no barrier, which may be too easy, the precursor alone first goes on depositing at 325 °C in rev-vdW-DF2. Only bare C atoms and chains become graphite, so any other fragments can jam the face, and delay that by over 100 K. In rev-vdW-DF2 at 50 to 400 °C a dose converts or removes nearly all of the main solid in the one layer within reach, so with a deeper reach it might go on. Near or below the simulated amounts of Cu*, DFT's layers rebuild the face or react, so their saturation is unsure, and a real face may go on reacting.", "rev-vdW-DF2": 0.0, "r²SCAN+rVV10": 0.0, "optB88-vdW": 0.0, "RPBE": 0.0}, {"member": "Cu(acac)2", "note": "As the precursor lands, a ligand already lets go of much of its hold on the metal, so its binding includes that, and its first barriers aren't those of the whole molecule. Whether a search finds such a form is partly chance, and can make similar precursors' binding differ by over 2 eV. The precursor's carbon has no sink in the model's main runs, so any that stays shuts the face, and limits the growth by assumption. A lack of deposition by the precursor alone, or a window's upper end, is therefore no sign that it's stable. In the other limit, if its carbon can also become graphite with no barrier, which may be too easy, the precursor alone still stops up to 650 °C in rev-vdW-DF2. Other residues, or fragments that don't reach bare C, can still shut the face, so that is no sign of stability either. Near or below the simulated amounts of O*, DFT's layers rebuild the face or react, so their saturation is unsure, and a real face may go on reacting.", "rev-vdW-DF2": 0.0, "r²SCAN+rVV10": 0.0, "optB88-vdW": 0.0, "RPBE": 0.0}, {"member": "Cu(dmap)2", "note": "As the precursor lands, a ligand already lets go of much of its hold on the metal, so its binding includes that, and its first barriers aren't those of the whole molecule. Whether a search finds such a form is partly chance, and can make similar precursors' binding differ by over 2 eV. The precursor's carbon has no sink in the model's main runs, so any that stays shuts the face, and limits the growth by assumption. A lack of deposition by the precursor alone, or a window's upper end, is therefore no sign that it's stable. In the other limit, if its carbon can also become graphite with no barrier, which may be too easy, the precursor alone still stops up to 650 °C in rev-vdW-DF2. Other residues, or fragments that don't reach bare C, can still shut the face, so that is no sign of stability either. No calculated solid limits how fast AlH3 can leave, so that volatility is assumed. At 175 °C in rev-vdW-DF2; 175 °C in optB88-vdW, where no growth is given, Cu starts to deposit within 200 more cycles, though perhaps not as the pure film. A functional was run so long at one temperature at most, so growth may start late at others too. Near or below the simulated amounts of dmap* and O*, DFT's layers rebuild the face or react, so their saturation is unsure, and a real face may go on reacting.", "rev-vdW-DF2": 0.0, "r²SCAN+rVV10": 0.0, "optB88-vdW": 0.0, "RPBE": 0.0}, {"member": "Cu(hfac)(cod)", "note": "As the precursor lands, a ligand already lets go of much of its hold on the metal, so its binding includes that, and its first barriers aren't those of the whole molecule. Whether a search finds such a form is partly chance, and can make similar precursors' binding differ by over 2 eV. The precursor's carbon has no sink in the model's main runs, so any that stays shuts the face, and limits the growth by assumption. A lack of deposition by the precursor alone, or a window's upper end, is therefore no sign that it's stable. In the other limit, if its carbon can also become graphite with no barrier, which may be too easy, the precursor alone still stops up to 650 °C in rev-vdW-DF2. Other residues, or fragments that don't reach bare C, can still shut the face, so that is no sign of stability either. No calculated solid limits how fast AlH3 can leave, so that volatility is assumed. Near or below the simulated amounts of F* and O*, DFT's layers rebuild the face or react, so their saturation is unsure, and a real face may go on reacting.", "rev-vdW-DF2": 0.0, "r²SCAN+rVV10": 0.0, "optB88-vdW": 0.0, "RPBE": 0.0}, {"member": "Cu(hfac)(vtms)", "note": "The precursor's carbon has no sink in the model's main runs, so any that stays shuts the face, and limits the growth by assumption. A lack of deposition by the precursor alone, or a window's upper end, is therefore no sign that it's stable. In the other limit, if its carbon can also become graphite with no barrier, which may be too easy, the precursor alone still stops up to 650 °C in rev-vdW-DF2. Other residues, or fragments that don't reach bare C, can still shut the face, so that is no sign of stability either. No calculated solid limits how fast AlH3 can leave, so that volatility is assumed. Near or below the simulated amounts of F* and O*, DFT's layers rebuild the face or react, so their saturation is unsure, and a real face may go on reacting.", "rev-vdW-DF2": 0.0, "r²SCAN+rVV10": 0.0, "optB88-vdW": 0.0, "RPBE": 0.0}, {"member": "Cu(hfac)2", "note": "As the precursor lands, a ligand already lets go of much of its hold on the metal, so its binding includes that, and its first barriers aren't those of the whole molecule. Whether a search finds such a form is partly chance, and can make similar precursors' binding differ by over 2 eV. The precursor's carbon has no sink in the model's main runs, so any that stays shuts the face, and limits the growth by assumption. A lack of deposition by the precursor alone, or a window's upper end, is therefore no sign that it's stable. In the other limit, if its carbon can also become graphite with no barrier, which may be too easy, the precursor alone still stops up to 650 °C in rev-vdW-DF2. Other residues, or fragments that don't reach bare C, can still shut the face, so that is no sign of stability either. Near or below the simulated amounts of F* and O*, DFT's layers rebuild the face or react, so their saturation is unsure, and a real face may go on reacting.", "rev-vdW-DF2": 0.0, "r²SCAN+rVV10": 0.0, "optB88-vdW": 0.0, "RPBE": 0.0}, {"member": "[Cu(Me-amd)]2", "note": "Any metal from the precursor by itself grows at this compound face's rates, though it would soon cover the face, so such growth may be false. As the precursor lands, a ligand already lets go of much of its hold on the metal, so its binding includes that, and its first barriers aren't those of the whole molecule. Whether a search finds such a form is partly chance, and can make similar precursors' binding differ by over 2 eV. The precursor's carbon has no sink in the model's main runs, so any that stays shuts the face, and limits the growth by assumption. A lack of deposition by the precursor alone, or a window's upper end, is therefore no sign that it's stable. In the other limit, if its carbon can also become graphite with no barrier, which may be too easy, the precursor alone first goes on depositing at 625 °C in rev-vdW-DF2. Only bare C atoms and chains become graphite, so any other fragments can jam the face, and delay that by over 100 K. At 50 °C in RPBE the cycles don't settle, but swing, and their mean is given. Such swings need the model's uniform layer, and may not be real. Near or below the simulated amounts of Cu*, CH* and N*, DFT's layers rebuild the face or react, so their saturation is unsure, and a real face may go on reacting.", "rev-vdW-DF2": 0.0, "r²SCAN+rVV10": 0.0, "optB88-vdW": 0.0, "RPBE": 0.0}, {"member": "[Cu(iPr-amd)]2", "note": "As the precursor lands, a ligand already lets go of much of its hold on the metal, so its binding includes that, and its first barriers aren't those of the whole molecule. Whether a search finds such a form is partly chance, and can make similar precursors' binding differ by over 2 eV. The precursor's carbon has no sink in the model's main runs, so any that stays shuts the face, and limits the growth by assumption. A lack of deposition by the precursor alone, or a window's upper end, is therefore no sign that it's stable. In the other limit, if its carbon can also become graphite with no barrier, which may be too easy, the precursor alone still stops up to 650 °C in rev-vdW-DF2. Other residues, or fragments that don't reach bare C, can still shut the face, so that is no sign of stability either. Near or below the simulated amounts of Cu* and N*, DFT's layers rebuild the face or react, so their saturation is unsure, and a real face may go on reacting.", "rev-vdW-DF2": 0.0, "r²SCAN+rVV10": 0.0, "optB88-vdW": 0.0, "RPBE": 0.0}, {"member": "[CuCl]3", "note": "For this halide the functionals may err downhill. rev-vdW-DF2's enthalpy of 1/4 [CuCl]4(g) → Cu(s) + 1/2 Cl2(g) at 25 °C is 0.72 eV, 28% under ωB97M-V's 1.00 (which uses the metal's measured sublimation), and optB88-vdW's is near it. So their growth, above all by the precursor alone, may be false or begin too cold. Any metal from the precursor by itself grows at this compound face's rates, though it would soon cover the face, so such growth may be false. No calculated solid limits how fast AlHCl2 can leave, so that volatility is assumed. AlCl3 leaves as fast as its vapour pressure in the model allows at 50 °C in rev-vdW-DF2; 50 to 100 °C in r²SCAN+rVV10; 50 to 100 °C in optB88-vdW. That rate is an upper bound, and the pressure can be several powers of ten off, so any etching, onset or end of growth there is unsure. In rev-vdW-DF2 CuCl's dose is over 10,000 times its vapour pressure at 50 °C, so it would probably just condense there. The model doesn't let it, so any growth there may be false. In rev-vdW-DF2 at 50 to 400 °C a dose converts or removes nearly all of the main solid in the one layer within reach, so with a deeper reach it might go on. Near or below the simulated amounts of Cu* and Cl*, DFT's layers rebuild the face or react, so their saturation is unsure, and a real face may go on reacting.", "rev-vdW-DF2": 0.0, "r²SCAN+rVV10": 0.0, "optB88-vdW": 0.0, "RPBE": 0.0}, {"member": "[CuI]3", "note": "For this halide the functionals may err downhill. rev-vdW-DF2's enthalpy of 1/4 [CuI]4(g) → Cu(s) + 1/2 I2(g) at 25 °C is 0.16 eV, 62% under ωB97M-V's 0.42 (which uses the metal's measured sublimation), and optB88-vdW's is near it. So their growth, above all by the precursor alone, may be false or begin too cold. Any metal from the precursor by itself grows at this compound face's rates, though it would soon cover the face, so such growth may be false. AlI3 leaves as fast as its vapour pressure in the model allows at 50 °C in r²SCAN+rVV10; 50 to 100 °C in optB88-vdW. That rate is an upper bound, and the pressure can be several powers of ten off, so any etching, onset or end of growth there is unsure. In rev-vdW-DF2 CuI's dose is over 10,000 times its vapour pressure at 50 to 175 °C, so it would probably just condense there. The model doesn't let it, so any growth there may be false. In rev-vdW-DF2 at 50 to 300 °C a dose converts or removes nearly all of the main solid in the one layer within reach, so with a deeper reach it might go on. Near or below the simulated amounts of Cu* and I*, DFT's layers rebuild the face or react, so their saturation is unsure, and a real face may go on reacting.", "rev-vdW-DF2": 0.0, "r²SCAN+rVV10": 0.0, "optB88-vdW": 0.0, "RPBE": 0.0}], "agreement": {"margin": 25.0, "all methods but RPBE": {"on_each_member's_sign": {"agree": 0, "disagree": 0, "too_close_to_tell": 11}, "on_each_pair's_order": {"agree": 0, "disagree": 0, "too_close_to_tell": 55}}, "all methods": {"on_each_member's_sign": {"agree": 0, "disagree": 0, "too_close_to_tell": 11}, "on_each_pair's_order": {"agree": 0, "disagree": 0, "too_close_to_tell": 55}}, "r²SCAN+rVV10 against rev-vdW-DF2": {"on_each_member's_sign": {"agree": 0, "disagree": 0, "too_close_to_tell": 11}, "on_each_pair's_order": {"agree": 0, "disagree": 0, "too_close_to_tell": 55}, "mean_difference": 0.0, "mean_absolute_difference_as_percent_of_the_mean_size": null, "mean_absolute_difference_in_changes_between_members_as_percent_of_their_mean_size": null}, "optB88-vdW against rev-vdW-DF2": {"on_each_member's_sign": {"agree": 0, "disagree": 0, "too_close_to_tell": 11}, "on_each_pair's_order": {"agree": 0, "disagree": 0, "too_close_to_tell": 55}, "mean_difference": 0.0, "mean_absolute_difference_as_percent_of_the_mean_size": null, "mean_absolute_difference_in_changes_between_members_as_percent_of_their_mean_size": null}, "RPBE against rev-vdW-DF2": {"on_each_member's_sign": {"agree": 0, "disagree": 0, "too_close_to_tell": 11}, "on_each_pair's_order": {"agree": 0, "disagree": 0, "too_close_to_tell": 55}, "mean_difference": 0.0, "mean_absolute_difference_as_percent_of_the_mean_size": null, "mean_absolute_difference_in_changes_between_members_as_percent_of_their_mean_size": null}}}]}